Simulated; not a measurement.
{"formula": "Ba3In2(AsO4)4", "space_group": "P2_1/c", "property": "band gap", "method": {"name": "HSE06, without phonons or spin–orbit coupling, but for the values that name the coupling", "program": "dft", "known_error": "In our tests on crystals other than halides to which it gave 4 to 6 eV, HSE06 missed 14 measured band gaps by 0.4 eV on average, nearly always too narrow, and 28 edges of absorption by as much, either way."}, "values": {"band_gap_eV": 4.98, "gap_type": "direct", "valence_top_at": "Γ", "conduction_bottom_at": "Γ", "least_direct_gap_eV": 4.98, "band_gap_with_spin_orbit_eV": 4.98}, "structure": {"cell": {"a": 8.748, "b": 9.986, "c": 9.39, "beta": 113.65}, "sites": [["Ba", "2a", 0, 0, 0], ["Ba", "4e", 0.267, 0.1885, 0.4246], ["In", "4e", 0.2613, 0.6259, 0.2628], ["As", "4e", 0.0541, 0.6294, 0.8704], ["As", "4e", 0.4166, 0.593, 0.6758], ["O", "4e", 0.0281, 0.5191, 0.2182], ["O", "4e", 0.0862, 0.2266, 0.5998], ["O", "4e", 0.0942, 0.7039, 0.7259], ["O", "4e", 0.2238, 0.5793, 0.0272], ["O", "4e", 0.2767, 0.638, 0.4972], ["O", "4e", 0.3339, 0.0381, 0.2298], ["O", "4e", 0.3955, 0.0607, 0.83], ["O", "4e", 0.4533, 0.7257, 0.8001]], "relaxed_in": "r²SCAN", "starting_structure": "a guess, made by putting other elements into another crystal's structure, and relaxing or resizing it with learned potentials"}, "ground_state": {"method": "r²SCAN", "program": "dft", "energy_above_hull_meV_per_atom": 0, "band_gap_eV": 3.84, "magnetic_order": "none"}, "notes_on_the_results": {"notes": ["Spin–orbit coupling doesn't change the gap in r²SCAN on this structure, and so is taken not to change HSE06's."]}, "run_times": {"this_property": ["HSE06 single point with band energies (50 atoms, 8 k-points, bands at 5 k-points): 41 s on 32 vCPUs (AMD EPYC).", "r²SCAN+SOC single point with band energies (50 atoms, 16 k-points, with a search for the band edges over many further k-points): 64 s on 16 vCPUs (AMD EPYC).", "Together these used 39 vCPU-minutes.", "Of these, the runs added for a study of the band edges with spin–orbit coupling (methods run: r²SCAN+SOC) used 17 vCPU-minutes.", "A calculation may also rest on runs that weren't added for it."]}}